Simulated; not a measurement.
{"formula": "TiWAs4", "space_group": "Cm", "property": "plasma frequency and Fermi velocity", "method": {"name": "r²SCAN", "program": "The DFT code and BoltzTraP2 26.3.1", "known_error": "In our tests on 28 metals, its plasma frequencies missed the measured ones by 13% in the median and were mostly too high, most of all in the magnets Fe and FeSn, at 1.7 and 2.6 times the measured."}, "caution": "Some of these results are doubtful; see the notes after them.", "structure": {"cell": {"a": 9.234, "b": 3.352, "c": 7.698, "beta": 119.62}, "sites": [["Ti", "2a", 0, 0, 0], ["W", "2a", 0.3124, 0, 0.3922], ["As", "2a", 0.0116, 0, 0.6632], ["As", "2a", 0.297, 0, 0.7222], ["As", "2a", 0.561, 0, 0.3009], ["As", "2a", 0.7552, 0, 0.0969]], "relaxed_in": "r²SCAN", "starting_structure": "a guess, made by putting other elements into another crystal's structure, and relaxing or resizing it with learned potentials"}, "values": {"plasma_frequency_eV": null, "rms_fermi_velocity_1e5_m_per_s": null, "resistivity_times_mean_free_path_1e-16_ohm_m2": null}, "ground_state": {"method": "r²SCAN", "program": "dft", "energy_above_hull_meV_per_atom": 0, "magnetic_order": "none"}, "notes_on_the_results": {"notes": ["The sums over the Fermi surface are at 300 K, without spin–orbit coupling. The plasma frequency is Drude's, unscreened. All electrons are taken to have one mean free path λ, which isn't calculated. Correlations that make electrons heavier are left out. The figures below failed a check, so they are only a guide, and aren't given as values.", "The plasma frequency is 0.91 eV at 4° from the normal to the ab plane, 0.76 along b and 0.44 at 4° from a, with a root mean square of 0.73. The root-mean-square velocity is 2.98 × 10⁵ m/s. On their own k-mesh, these sums have 0.040 states per eV and atom at the Fermi level.", "The resistivity times λ is 229 × 10⁻¹⁶ Ω m² at 3° from the normal to the ab plane, 282 along b and 613 at 3° from a, with a harmonic mean of 314.", "These figures aren't quite converged: between the two densest k-meshes that were used, the lowest, the middle and the highest plasma frequency differ by 0.01, 0.03 and 0.05 eV, and their root mean square by 4%.", "These figures fail our check of the slopes at some points, where the interpolated ones are about 6% too shallow.", "The remaining notes are on the crystal's structure and ground state.", "The ground state's bands, in r²SCAN, touch or overlap only slightly, and that functional can close a real gap."]}, "run_times": {"this_property": ["r²SCAN single point with band energies (6 atoms, 240 k-points, bands at 221 k-points): 21 s on 4 vCPUs (AMD EPYC).", "r²SCAN single point with band energies, 13 runs (6 atoms, 240 k-points): from 12 s (bands at 320 k-points) to 38 s (bands at 2,443 k-points) on 16 vCPUs (AMD EPYC), summing to 5.2 min.", "BoltzTraP2, band interpolation and Boltzmann transport, 3 runs (6 atoms, 3 bands): from 3 s (221 irreducible k-points) to 9 s (1,411 irreducible k-points) on 4 vCPUs (AMD EPYC), summing to 16 s.", "BoltzTraP2, band interpolation and Boltzmann transport, 2 runs (6 atoms, 3 bands): 1.8 min (3,958 irreducible k-points) and 8.3 min (12,218 irreducible k-points) on 32 vCPUs.", "Together these used 6.8 vCPU-hours."]}}